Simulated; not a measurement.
{"material": "Imma SiB₃(110) on R-3m LaCuO₂(01-12)", "family": "junctions of semiconductors and insulators", "design": {"substrate": "LaCuO2", "film": "SiB3", "fit": 1}, "method": "One abrupt interface between two stoichiometric slabs in vacuum, at 0 K, with the film strained to the substrate. Indices are on the axes of each space group's standard setting. Each crystal was relaxed beforehand in r²SCAN+rVV10 in VASP. The learned potential PET-MAD ranked its faces and endings, and with D3 chose the arrangement, and but for magnetic metals and some other magnets set the film's thinning and inner displacements and each slab's far face, which DFT holds as they are. r²SCAN+rVV10 in our DFT code (PAW, 480 eV, dipole correction) relaxed up to 6 Å on each side of the interface, and the same atoms of each slab alone, for up to three pairs of endings. The values are those of the pair with the highest work of separation less the cost of its two cuts, which is the potential's less what the bare slabs gain in DFT. Band edges are those of the unstrained bulk crystals in HSE06, plus any spin–orbit shift from r²SCAN in VASP, lined up by the atoms' potentials in each slab's middle, and followed to the interface along any field there.", "check_against_measurements": {"summary": "The valence offsets were compared with published measurements on 103 pairs, whatever face was measured, and the conduction offsets on 40, many of them derived from measured gaps. They were 0.91 and 0.93 eV off (root mean square). Half of the valence offsets were within 0.38 eV, but 19 missed by over 1 eV, and the worst by 3.9 eV. Sorted afterwards, those with a face that is said to be made neutral by a partly filled plane, or with a warning of a field, did no better than predicting no change, and those with a gap of over 6 eV were about 1.2 eV off. The work and the dipole are unchecked. About a fifth of the library was added after this comparison: most of its magnets, ordered alloys and semimetals, every crystal of over 24 atoms, and those with Pr, Nd or a noble gas.", "properties": {"valence offset": {"bar": "missed, with a mean error in a change of 0.92 eV, against a bar of 0.35 and 1.76 for predicting no change", "least_change_taken_as_resolved": "0.95 eV"}, "conduction offset": {"bar": "missed, with a mean error in a change of 0.70 eV, against a bar of 0.35 and 1.42 for predicting no change", "least_change_taken_as_resolved": "0.95 eV"}}}, "known_limit": "Our DFT code often warns that a k-mesh, which is shifted off Γ, lacks the crystal's symmetry. For 107 bulk crystals with that warning, the HSE06 gaps were within 0.1 eV of VASP's. Its effect on the slabs is untested.", "warnings": ["Only those faces of SiB₃ that have small cells were tried, so it may have one of lower energy.", "Nothing tests how far the two crystals would react in time, or whether this interface could be grown. Other faces, endings or oxygen contents can give very different values."], "caution": "Some of these results are doubtful; see the notes after them.", "substrate": {"formula": "LaCuO2", "space_group": "R-3m", "lattice_lengths_A": [3.832, 3.832, 16.906], "face": "(01-12)", "cells_in_the_ending": 1, "outer_planes_before_relaxing": "O, LaCu at 0.7 Å, O at 1.3 Å", "on_the_relaxed_bare_face": "each element's outermost atom lies at a depth of 0.0 Å for O, 0.5 Å for La and 0.6 Å for Cu", "hse06_gap_eV": 3.82, "r2scan_rvv10_gap_without_spin_orbit_coupling_eV": 2.72, "spin_orbit_coupling_included": true, "bare_ionisation_energy_eV": 5.32, "bare_electron_affinity_eV": 1.51}, "film": {"formula": "SiB3", "space_group": "Imma", "lattice_lengths_A": [8.352, 12.542, 6.2], "face": "(110)", "cells_in_the_ending": 1, "outer_planes_before_relaxing": "B, SiB₂ at 0.4 Å, B₂ at 1.1 Å, Si₂B₂ at 1.6 Å", "on_the_relaxed_bare_face": "each element's outermost atom lies at a depth of 0.0 Å for B and 0.7 Å for Si", "note": "The lattice lengths are the unstrained crystal's, and the bare levels the strained film's.", "hse06_gap_eV": 2.19, "r2scan_rvv10_gap_without_spin_orbit_coupling_eV": 1.53, "spin_orbit_coupling_included": false, "bare_ionisation_energy_eV": 5.41, "bare_electron_affinity_eV": 3.22}, "fit": "2 cells of SiB₃(110) on 4 of LaCuO₂(01-12), with [001] along [01-1-1], in 92.8 Å² and 320 atoms; the film is strained by +1.7% and −2.4% in the plane and +0.2% along its normal", "values": {"valence_offset_eV": 1.41, "conduction_offset_eV": -0.22, "work_of_separation_J_per_m2": 1.93, "shortest_distance_across_A": 1.41, "interface_dipole_eV": 1.49, "alignment": "straddling (type I), with the lower conduction edge in SiB₃ and the higher valence edge in SiB₃"}, "standard_errors": {}, "definitions": {"valence_offset_eV": "The film's valence edge less the substrate's.", "conduction_offset_eV": "The film's conduction edge less the substrate's.", "work_of_separation_J_per_m2": "The energy to part the interface into two relaxed slabs, with the film still strained.", "shortest_distance_across_A": "The shortest distance between an atom of the substrate and one of the film.", "interface_dipole_eV": "How far joining raises the film's levels against the substrate's, from where a common vacuum level puts them."}, "search": ["the learned potential PET-MAD, with D3's dispersion, relaxed 32 placings, and has a work of separation of 2.12 J/m² for this one", "LaCuO₂ ends, before relaxing and in one cell of its face, in O, LaCu at 0.7 Å, O at 1.3 Å", "SiB₃ ends, before relaxing and in one cell of its face, in B, SiB₂ at 0.4 Å, B₂ at 1.1 Å, Si₂B₂ at 1.6 Å"], "other_endings": [], "bonding": "shortest distance across 1.41 Å (B–O, the film's atom first); contacts within 1.17 times their covalent radii and 0.7 Å of both atoms' shortest: B–O 2.2 per nm² at 1.41–1.43 Å, Si–O 2.2 per nm² at 1.73–1.76 Å, B–Cu 4.3 per nm² at 2.09–2.15 Å, Si–Cu 4.3 per nm² at 2.32–2.80 Å, B–La 4.3 per nm² at 2.78–3.38 Å, Si–La 1.1 per nm² at 3.40 Å", "structure": {"cell_A": [[0.0, 6.054, 0.0], [-15.328, 0.0, 0.0], [0.0, 0.0, 56.0]], "symbols": "O La Cu O O La Cu O O La Cu O O La Cu O O La Cu O O La Cu O O La Cu O O La Cu O O La Cu O O La Cu O O La Cu O O La Cu O O La Cu O O La Cu O O La Cu O O La Cu O O La Cu O O La Cu O O La Cu O O La Cu O O La Cu O O La Cu O O La Cu O O La Cu O B B B Si B B Si B B Si B B Si B B B B B B Si B B Si B B Si B B Si B B B B B B Si B B Si B B Si B B Si B B B B B B Si B B Si B B Si B B Si B B B B B B Si B B Si B B Si B B Si B B B B B B Si B B Si B B Si B B Si B B B B B B Si B B Si B B Si B B Si B B B B B B Si B B Si B B Si B B Si B B B B B B Si B B Si B B Si B B Si B B B B B B Si B B Si B B Si B B Si B B B B B B Si B B Si B B Si B B Si B B B B B B Si B B Si B B Si B B Si B B B B B B Si B B Si B B Si B B Si B B B B B B Si B B Si B B Si B B Si B B B", "substrate_atoms": 96, "positions_from_the_learned_potential_A": [[-11.49, 4.65, 7.44], [-9.58, 5.85, 7.92], [-11.49, 2.96, 8.01], [-7.66, 1.24, 8.52], [-9.57, 5.86, 10.27], [-11.5, 1.18, 10.92], [-9.58, 4.19, 10.94], [-9.58, 2.51, 11.59], [-11.5, 1.06, 13.35], [-9.58, 2.42, 14.01], [-11.5, 5.44, 14.01], [-7.66, 3.77, 14.67], [-9.58, 2.28, 16.44], [-11.5, 3.63, 17.1], [-9.58, 0.6, 17.1], [-9.58, 4.98, 17.76], [-11.5, 3.17, 19.48], [-9.67, 4.61, 20.25], [-11.56, 1.5, 20.25], [-7.77, 0.01, 20.9], [-10.13, 3.8, 22.44], [-11.88, 5.04, 23.3], [-9.75, 2.22, 23.22], [-9.78, 0.38, 23.68], [-7.66, 4.65, 7.44], [-5.74, 5.85, 7.92], [-7.66, 2.96, 8.01], [-3.83, 1.24, 8.52], [-5.74, 5.86, 10.27], [-7.66, 1.18, 10.92], [-5.74, 4.19, 10.94], [-5.75, 2.51, 11.59], [-7.66, 1.06, 13.35], [-5.75, 2.42, 14.01], [-7.66, 5.44, 14.01], [-3.83, 3.77, 14.67], [-5.75, 2.28, 16.44], [-7.66, 3.63, 17.1], [-5.75, 0.6, 17.1], [-5.75, 4.98, 17.76], [-7.62, 3.4, 19.59], [-5.71, 4.98, 20.15], [-7.72, 1.71, 20.22], [-3.83, 0.42, 20.62], [-5.24, 5.16, 22.55], [-7.51, 5.8, 23.22], [-4.99, 4.43, 24.43], [-6.09, 1.29, 23.98], [-3.83, 4.65, 7.44], [-1.91, 5.85, 7.92], [-3.83, 2.96, 8.01], [-15.32, 1.24, 8.52], [-1.91, 5.86, 10.27], [-3.83, 1.18, 10.92], [-1.91, 4.19, 10.94], [-1.92, 2.51, 11.59], [-3.83, 1.06, 13.35], [-1.92, 2.42, 14.01], [-3.83, 5.44, 14.01], [-0.0, 3.77, 14.67], [-1.92, 2.28, 16.44], [-3.83, 3.63, 17.1], [-1.92, 0.6, 17.1], [-1.92, 4.98, 17.76], [-3.77, 3.78, 19.55], [-1.9, 5.14, 20.16], [-3.74, 2.07, 20.01], [-14.99, 0.23, 20.54], [-1.75, 6.05, 22.5], [-3.89, 0.9, 23.03], [-1.54, 4.54, 23.46], [-1.89, 2.68, 23.48], [-15.32, 4.65, 7.44], [-13.41, 5.85, 7.92], [-15.32, 2.96, 8.01], [-11.49, 1.24, 8.52], [-13.41, 5.86, 10.27], [-15.33, 1.18, 10.92], [-13.41, 4.19, 10.94], [-13.41, 2.51, 11.59], [-15.33, 1.06, 13.35], [-13.41, 2.42, 14.01], [0.0, 5.44, 14.01], [-11.5, 3.77, 14.67], [-13.41, 2.28, 16.44], [0.0, 3.63, 17.1], [-13.41, 0.6, 17.1], [-13.41, 4.98, 17.76], [-0.21, 3.48, 19.48], [-13.45, 4.51, 20.17], [-15.24, 1.71, 19.58], [-11.66, 5.9, 21.06], [-13.65, 3.56, 22.32], [-15.2, 1.67, 22.47], [-13.26, 2.97, 24.63], [-13.52, 0.98, 23.97], [-13.3, 5.8, 48.56], [-14.69, 4.96, 48.35], [-14.7, 0.53, 48.34], [-12.1, 2.77, 48.0], [-13.19, 4.34, 47.72], [-13.22, 1.19, 47.7], [-10.26, 0.1, 47.1], [-12.25, 5.77, 47.18], [-8.09, 2.74, 47.23], [-10.07, 2.4, 47.03], [-14.78, 4.33, 46.75], [-14.81, 1.12, 46.73], [-8.14, 5.74, 46.27], [-13.22, 4.82, 45.99], [-13.24, 0.68, 45.97], [-14.74, 5.76, 45.69], [-11.01, 2.74, 45.22], [-12.5, 3.71, 44.91], [-12.53, 1.81, 44.89], [-10.0, 5.78, 44.69], [-10.93, 4.14, 44.19], [-10.97, 1.37, 44.15], [-7.96, 2.4, 43.85], [-10.0, 2.75, 43.7], [-13.41, 2.78, 43.67], [-7.79, 0.09, 43.56], [-12.44, 4.17, 43.2], [-12.47, 1.41, 43.18], [-13.35, 5.83, 42.59], [-10.87, 3.72, 42.48], [-10.9, 1.82, 42.46], [-12.37, 2.78, 42.13], [-8.68, 5.81, 41.76], [-10.15, 4.85, 41.43], [-10.18, 0.68, 41.42], [-7.72, 2.78, 41.3], [-8.57, 4.43, 40.71], [-8.63, 1.13, 40.69], [-13.28, 3.13, 40.34], [-7.65, 5.81, 40.22], [-11.06, 5.78, 40.19], [-13.09, 5.43, 40.07], [-10.07, 4.4, 39.72], [-10.13, 1.11, 39.69], [-10.99, 2.76, 39.1], [-8.52, 4.85, 38.99], [-8.55, 0.69, 38.98], [-10.03, 5.78, 38.64], [-14.0, 5.78, 38.28], [-7.81, 3.71, 37.95], [-7.83, 1.82, 37.93], [-13.02, 2.73, 37.82], [-13.9, 1.1, 37.23], [-13.93, 4.39, 37.21], [-10.94, 5.43, 36.85], [-12.97, 5.77, 36.74], [-8.7, 2.79, 36.7], [-10.72, 3.13, 36.58], [-7.73, 4.17, 36.23], [-7.76, 1.41, 36.21], [-8.64, 5.83, 35.62], [-13.83, 0.69, 35.51], [-13.86, 4.84, 35.49], [-7.67, 2.78, 35.16], [-11.63, 2.78, 34.79], [-13.1, 1.82, 34.46], [-13.14, 3.71, 34.45], [-10.67, 5.8, 34.34], [-11.53, 1.4, 33.75], [-11.59, 4.16, 33.72], [-8.57, 3.13, 33.37], [-10.6, 2.78, 33.25], [-14.01, 2.75, 33.22], [-8.38, 5.43, 33.1], [-13.03, 1.37, 32.75], [-13.09, 4.13, 32.73], [-13.95, 5.78, 32.14], [-11.48, 1.83, 32.02], [-11.51, 3.72, 32.01], [-12.98, 2.75, 31.68], [-9.29, 5.78, 31.32], [-10.76, 0.69, 30.98], [-10.79, 4.85, 30.96], [-8.31, 2.73, 30.85], [-9.2, 1.1, 30.26], [-9.23, 4.39, 30.24], [-13.88, 2.42, 29.89], [-8.25, 5.78, 29.77], [-11.66, 5.83, 29.76], [-13.69, 0.12, 29.63], [-10.68, 1.16, 29.3], [-10.73, 4.45, 29.26], [-11.61, 2.79, 28.71], [-9.13, 0.72, 28.55], [-9.17, 4.87, 28.53], [-10.65, 5.84, 28.26], [-14.6, 5.76, 27.84], [-8.4, 1.87, 27.48], [-8.45, 3.77, 27.45], [-13.58, 2.69, 27.34], [-14.5, 4.33, 26.91], [-14.49, 1.05, 26.7], [-11.55, 0.08, 26.51], [-13.51, 5.68, 26.4], [-9.34, 2.79, 26.23], [-11.43, 2.42, 26.16], [-8.33, 1.36, 25.81], [-8.44, 4.24, 25.71], [-9.56, 5.92, 25.37], [-14.35, 4.65, 25.19], [-14.31, 0.39, 25.0], [-8.36, 2.77, 24.78], [-5.64, 2.77, 48.56], [-7.02, 1.94, 48.35], [-7.04, 3.56, 48.34], [-4.43, 5.79, 48.0], [-5.53, 1.31, 47.72], [-5.56, 4.22, 47.7], [-2.6, 3.13, 47.1], [-4.59, 2.75, 47.18], [-0.43, 5.77, 47.23], [-2.41, 5.43, 47.03], [-7.12, 1.31, 46.75], [-7.14, 4.15, 46.73], [-0.47, 2.72, 46.27], [-5.56, 1.79, 45.99], [-5.57, 3.7, 45.97], [-7.07, 2.73, 45.69], [-3.35, 5.77, 45.22], [-4.84, 0.68, 44.91], [-4.86, 4.83, 44.89], [-2.34, 2.76, 44.69], [-3.27, 1.11, 44.19], [-3.31, 4.39, 44.15], [-0.3, 5.43, 43.85], [-2.33, 5.78, 43.7], [-5.75, 5.81, 43.67], [-0.12, 3.12, 43.56], [-4.78, 1.15, 43.2], [-4.8, 4.44, 43.18], [-5.69, 2.8, 42.59], [-3.21, 0.69, 42.48], [-3.24, 4.84, 42.46], [-4.71, 5.81, 42.13], [-1.01, 2.78, 41.76], [-2.49, 1.82, 41.43], [-2.52, 3.71, 41.42], [-0.05, 5.8, 41.3], [-0.91, 1.4, 40.71], [-0.97, 4.16, 40.69], [-5.62, 0.1, 40.34], [-15.31, 2.78, 40.22], [-3.39, 2.75, 40.19], [-5.43, 2.4, 40.07], [-2.41, 1.37, 39.72], [-2.47, 4.13, 39.69], [-3.33, 5.78, 39.1], [-0.86, 1.83, 38.99], [-0.89, 3.72, 38.98], [-2.36, 2.75, 38.64], [-6.33, 2.75, 38.28], [-0.14, 0.69, 37.95], [-0.17, 4.85, 37.93], [-5.36, 5.76, 37.82], [-6.24, 4.12, 37.23], [-6.27, 1.36, 37.21], [-3.27, 2.4, 36.85], [-5.3, 2.75, 36.74], [-1.03, 5.82, 36.7], [-3.06, 0.1, 36.58], [-0.07, 1.15, 36.23], [-0.09, 4.44, 36.21], [-0.98, 2.8, 35.62], [-6.16, 3.72, 35.51], [-6.19, 1.82, 35.49], [-0.0, 5.81, 35.16], [-3.97, 5.81, 34.79], [-5.44, 4.85, 34.46], [-5.48, 0.68, 34.45], [-3.01, 2.78, 34.34], [-3.86, 4.43, 33.75], [-3.92, 1.13, 33.72], [-0.91, 0.1, 33.37], [-2.94, 5.81, 33.25], [-6.35, 5.78, 33.22], [-0.72, 2.4, 33.1], [-5.37, 4.4, 32.75], [-5.43, 1.11, 32.73], [-6.29, 2.76, 32.14], [-3.81, 4.85, 32.02], [-3.84, 0.69, 32.01], [-5.32, 5.78, 31.68], [-1.63, 2.75, 31.32], [-3.1, 3.71, 30.98], [-3.12, 1.82, 30.96], [-0.65, 5.76, 30.85], [-1.53, 4.12, 30.26], [-1.56, 1.36, 30.22], [-6.21, 5.45, 29.87], [-0.6, 2.74, 29.76], [-4.0, 2.78, 29.73], [-6.03, 3.14, 29.59], [-3.03, 4.16, 29.29], [-3.06, 1.39, 29.23], [-3.94, 5.79, 28.67], [-1.48, 3.71, 28.56], [-1.5, 1.81, 28.49], [-3.0, 2.79, 28.21], [-6.94, 2.84, 27.78], [-0.75, 4.81, 27.53], [-0.74, 0.67, 27.42], [-5.9, 5.86, 27.24], [-6.83, 1.45, 26.74], [-6.91, 4.24, 26.72], [-3.84, 3.02, 26.35], [-5.91, 2.85, 26.26], [-1.59, 5.72, 26.22], [-3.64, 5.41, 26.15], [-0.64, 4.23, 25.85], [-0.63, 1.03, 25.66], [-1.75, 2.63, 25.23], [-6.79, 1.92, 25.01], [-6.89, 3.7, 25.04], [-0.49, 5.59, 24.85]], "relaxed_positions_A": [[-11.49, 4.65, 7.44], [-9.58, 5.85, 7.92], [-11.49, 2.96, 8.01], [-7.66, 1.24, 8.52], [-9.57, 5.86, 10.27], [-11.5, 1.18, 10.92], [-9.58, 4.19, 10.94], [-9.58, 2.51, 11.59], [-11.5, 1.06, 13.35], [-9.58, 2.42, 14.01], [-11.5, 5.44, 14.01], [-7.66, 3.77, 14.67], [-9.58, 2.28, 16.44], [-11.5, 3.63, 17.1], [-9.58, 0.6, 17.1], [-9.58, 4.98, 17.76], [-11.47, 3.23, 19.49], [-9.64, 4.62, 20.24], [-11.51, 1.58, 20.32], [-7.75, -0.01, 20.9], [-9.76, 3.88, 22.53], [-11.89, 5.02, 23.34], [-9.67, 2.23, 23.29], [-9.85, 0.38, 23.76], [-7.66, 4.65, 7.44], [-5.74, 5.85, 7.92], [-7.66, 2.96, 8.01], [-3.83, 1.24, 8.52], [-5.74, 5.86, 10.27], [-7.66, 1.18, 10.92], [-5.74, 4.19, 10.94], [-5.75, 2.51, 11.59], [-7.66, 1.06, 13.35], [-5.75, 2.42, 14.01], [-7.66, 5.44, 14.01], [-3.83, 3.77, 14.67], [-5.75, 2.28, 16.44], [-7.66, 3.63, 17.1], [-5.75, 0.6, 17.1], [-5.75, 4.98, 17.76], [-7.62, 3.36, 19.58], [-5.7, 4.88, 20.2], [-7.7, 1.68, 20.24], [-3.94, 0.4, 20.64], [-5.29, 4.97, 22.57], [-7.61, 5.47, 23.21], [-5.07, 4.49, 24.49], [-6.19, 1.12, 24.0], [-3.83, 4.65, 7.44], [-1.91, 5.85, 7.92], [-3.83, 2.96, 8.01], [-15.32, 1.24, 8.52], [-1.91, 5.86, 10.27], [-3.83, 1.18, 10.92], [-1.91, 4.19, 10.94], [-1.92, 2.51, 11.59], [-3.83, 1.06, 13.35], [-1.92, 2.42, 14.01], [-3.83, 5.44, 14.01], [0.0, 3.77, 14.67], [-1.92, 2.28, 16.44], [-3.83, 3.63, 17.1], [-1.92, 0.6, 17.1], [-1.92, 4.98, 17.76], [-3.7, 3.74, 19.55], [-1.88, 5.24, 20.16], [-3.79, 2.04, 20.02], [-15.09, 0.32, 20.61], [-1.82, 6.17, 22.56], [-4.0, 0.89, 23.06], [-1.74, 4.6, 23.35], [-1.89, 2.77, 23.6], [-15.32, 4.65, 7.44], [-13.41, 5.85, 7.92], [-15.32, 2.96, 8.01], [-11.49, 1.24, 8.52], [-13.41, 5.86, 10.27], [-15.33, 1.18, 10.92], [-13.41, 4.19, 10.94], [-13.41, 2.51, 11.59], [-15.33, 1.06, 13.35], [-13.41, 2.42, 14.01], [0.0, 5.44, 14.01], [-11.5, 3.77, 14.67], [-13.41, 2.28, 16.44], [0.0, 3.63, 17.1], [-13.41, 0.6, 17.1], [-13.41, 4.98, 17.76], [-0.18, 3.59, 19.52], [-13.42, 4.74, 20.15], [-15.29, 1.84, 19.69], [-11.58, 5.97, 21.12], [-13.46, 3.57, 22.13], [-15.1, 1.95, 22.61], [-13.18, 2.88, 24.91], [-13.61, 0.85, 23.95], [-13.3, 5.71, 48.66], [-14.68, 4.88, 48.45], [-14.7, 0.45, 48.43], [-12.09, 2.68, 48.1], [-13.19, 4.26, 47.82], [-13.22, 1.1, 47.79], [-10.26, 0.01, 47.19], [-12.25, 5.69, 47.28], [-8.09, 2.66, 47.32], [-10.07, 2.32, 47.13], [-14.78, 4.25, 46.85], [-14.8, 1.04, 46.82], [-8.13, 5.66, 46.37], [-13.22, 4.74, 46.09], [-13.24, 0.59, 46.07], [-14.74, 5.68, 45.79], [-11.01, 2.66, 45.32], [-12.5, 3.63, 45.0], [-12.53, 1.72, 44.98], [-10.0, 5.7, 44.79], [-10.93, 4.06, 44.29], [-10.97, 1.28, 44.24], [-7.96, 2.32, 43.95], [-10.0, 2.67, 43.8], [-13.41, 2.7, 43.77], [-7.79, 0.01, 43.66], [-12.44, 4.09, 43.3], [-12.47, 1.32, 43.27], [-13.35, 5.74, 42.68], [-10.87, 3.63, 42.58], [-10.9, 1.73, 42.56], [-12.37, 2.7, 42.22], [-8.68, 5.72, 41.86], [-10.15, 4.76, 41.53], [-10.18, 0.6, 41.51], [-7.71, 2.69, 41.4], [-8.57, 4.34, 40.81], [-8.63, 1.05, 40.78], [-13.28, 3.04, 40.43], [-7.65, 5.72, 40.31], [-11.06, 5.7, 40.29], [-13.09, 5.34, 40.17], [-10.07, 4.32, 39.82], [-10.13, 1.02, 39.79], [-10.99, 2.67, 39.2], [-8.52, 4.77, 39.09], [-8.55, 0.61, 39.07], [-10.03, 5.7, 38.74], [-14.0, 5.69, 38.38], [-7.8, 3.63, 38.04], [-7.83, 1.73, 38.03], [-13.02, 2.65, 37.92], [-13.9, 1.01, 37.33], [-13.93, 4.3, 37.31], [-10.94, 5.34, 36.95], [-12.96, 5.69, 36.84], [-8.69, 2.71, 36.8], [-10.72, 3.04, 36.68], [-7.73, 4.09, 36.33], [-7.76, 1.32, 36.3], [-8.64, 5.74, 35.71], [-13.83, 0.6, 35.61], [-13.86, 4.76, 35.59], [-7.66, 2.7, 35.26], [-11.63, 2.7, 34.89], [-13.1, 1.74, 34.56], [-13.14, 3.62, 34.54], [-10.67, 5.72, 34.43], [-11.53, 1.32, 33.84], [-11.59, 4.08, 33.82], [-8.57, 3.04, 33.47], [-10.6, 2.7, 33.35], [-14.01, 2.67, 33.32], [-8.38, 5.34, 33.2], [-13.03, 1.29, 32.85], [-13.09, 4.05, 32.82], [-13.95, 5.7, 32.23], [-11.47, 1.74, 32.12], [-11.51, 3.63, 32.11], [-12.98, 2.67, 31.77], [-9.29, 5.69, 31.41], [-10.76, 0.6, 31.08], [-10.78, 4.76, 31.06], [-8.31, 2.65, 30.95], [-9.19, 1.01, 30.36], [-9.22, 4.31, 30.33], [-13.89, 2.32, 29.98], [-8.25, 5.7, 29.86], [-11.66, 5.73, 29.84], [-13.68, 0.01, 29.69], [-10.68, 1.06, 29.39], [-10.73, 4.34, 29.34], [-11.6, 2.68, 28.77], [-9.13, 0.62, 28.64], [-9.16, 4.78, 28.62], [-10.65, 5.74, 28.33], [-14.6, 5.69, 27.89], [-8.38, 1.77, 27.58], [-8.44, 3.69, 27.54], [-13.55, 2.61, 27.39], [-14.52, 4.23, 26.95], [-14.5, 0.97, 26.73], [-11.54, -0.04, 26.57], [-13.54, 5.57, 26.4], [-9.33, 2.7, 26.33], [-11.37, 2.31, 26.25], [-8.34, 1.26, 25.91], [-8.43, 4.14, 25.79], [-9.55, 5.85, 25.39], [-14.44, 4.53, 25.19], [-14.36, 0.28, 25.03], [-8.31, 2.69, 24.89], [-5.64, 2.68, 48.66], [-7.02, 1.85, 48.45], [-7.03, 3.48, 48.43], [-4.43, 5.71, 48.1], [-5.53, 1.23, 47.82], [-5.56, 4.13, 47.79], [-2.6, 3.04, 47.19], [-4.59, 2.66, 47.28], [-0.43, 5.68, 47.32], [-2.41, 5.35, 47.13], [-7.12, 1.22, 46.85], [-7.14, 4.07, 46.82], [-0.47, 2.63, 46.37], [-5.56, 1.71, 46.09], [-5.57, 3.62, 46.07], [-7.07, 2.65, 45.79], [-3.35, 5.69, 45.32], [-4.84, 0.6, 45.0], [-4.86, 4.75, 44.98], [-2.34, 2.67, 44.79], [-3.27, 1.03, 44.29], [-3.31, 4.31, 44.24], [-0.3, 5.35, 43.95], [-2.33, 5.7, 43.8], [-5.75, 5.73, 43.77], [-0.12, 3.04, 43.66], [-4.77, 1.06, 43.3], [-4.8, 4.35, 43.27], [-5.69, 2.72, 42.68], [-3.21, 0.6, 42.58], [-3.24, 4.76, 42.56], [-4.71, 5.72, 42.22], [-1.01, 2.7, 41.86], [-2.49, 1.74, 41.53], [-2.52, 3.62, 41.51], [-0.05, 5.72, 41.4], [-0.91, 1.32, 40.81], [-0.97, 4.08, 40.78], [-5.62, 0.02, 40.43], [-15.31, 2.7, 40.31], [-3.39, 2.67, 40.29], [-5.42, 2.32, 40.17], [-2.41, 1.29, 39.82], [-2.47, 4.05, 39.79], [-3.33, 5.7, 39.2], [-0.86, 1.74, 39.09], [-0.89, 3.63, 39.07], [-2.36, 2.67, 38.74], [-6.33, 2.67, 38.38], [-0.14, 0.6, 38.04], [-0.17, 4.76, 38.03], [-5.36, 5.68, 37.92], [-6.24, 4.04, 37.33], [-6.27, 1.28, 37.31], [-3.27, 2.32, 36.95], [-5.3, 2.66, 36.84], [-1.03, 5.73, 36.8], [-3.06, 0.02, 36.68], [-0.07, 1.06, 36.33], [-0.09, 4.35, 36.3], [-0.98, 2.72, 35.71], [-6.16, 3.63, 35.61], [-6.19, 1.73, 35.59], [-0.0, 5.72, 35.26], [-3.97, 5.72, 34.89], [-5.44, 4.76, 34.56], [-5.47, 0.6, 34.54], [-3.01, 2.69, 34.43], [-3.86, 4.34, 33.84], [-3.92, 1.05, 33.82], [-0.91, 0.02, 33.47], [-2.94, 5.72, 33.35], [-6.35, 5.7, 33.32], [-0.72, 2.32, 33.2], [-5.36, 4.32, 32.85], [-5.42, 1.02, 32.82], [-6.28, 2.67, 32.23], [-3.81, 4.77, 32.12], [-3.84, 0.61, 32.11], [-5.32, 5.7, 31.77], [-1.62, 2.67, 31.41], [-3.09, 3.63, 31.08], [-3.12, 1.73, 31.06], [-0.65, 5.68, 30.95], [-1.53, 4.04, 30.36], [-1.56, 1.27, 30.32], [-6.22, 5.37, 29.97], [-0.59, 2.66, 29.85], [-3.99, 2.68, 29.83], [-6.01, 3.06, 29.67], [-3.03, 4.07, 29.38], [-3.06, 1.29, 29.32], [-3.96, 5.7, 28.77], [-1.49, 3.62, 28.65], [-1.49, 1.73, 28.58], [-3.0, 2.7, 28.3], [-6.93, 2.73, 27.86], [-0.75, 4.73, 27.61], [-0.75, 0.59, 27.49], [-5.85, 5.74, 27.28], [-6.82, 1.32, 26.83], [-6.89, 4.13, 26.78], [-3.83, 2.92, 26.45], [-5.89, 2.71, 26.34], [-1.63, 5.6, 26.31], [-3.67, 5.3, 26.17], [-0.69, 4.11, 25.97], [-0.66, 0.92, 25.7], [-1.76, 2.55, 25.31], [-6.8, 1.8, 25.08], [-6.88, 3.56, 25.1], [-0.55, 5.44, 24.91]], "largest_force_eV_per_A": 0.075}, "notes_on_the_results": {"warnings": ["Alone, the slab of SiB₃ has states deep in its gap, as a face that isn't fully reconstructed does. Its bare levels, the dipole and the work may therefore be far from a real surface's, and so may the line-up where the crystals hardly bond.", "The joined cell has rearranged, moving an atom of La in LaCuO₂ by 2.1 Å, and another search could end elsewhere.", "The crystals have begun to react or mix, and the values include that. These atoms have lost at least half of their shortest bonds to their own crystal, and are bonded to the other: 2 Cu of LaCuO₂ (from O to B) and 1 O of LaCuO₂ (from Cu to B)."]}, "run_times": ["structure search with the learned potential PET-MAD and D3 (320 atoms): 1,114 s on 16 vCPUs (AMD EPYC).", "r²SCAN+rVV10 potentials and edges of a bulk crystal in our DFT code, 2 runs (4 to 32 atoms): 9 to 14 s each on 16 vCPUs (AMD EPYC, Intel Xeon).", "HSE06 band edges of a bulk crystal in our DFT code, 2 runs (4 to 32 atoms): 7 to 16 s each on 16 vCPUs (AMD EPYC, Intel Xeon).", "r²SCAN+rVV10 relaxation of a slab in our DFT code, 3 runs (96 to 320 atoms): 198 to 3,333 s each on 16 vCPUs (Intel Xeon).", "r²SCAN+rVV10 single point of a slab in our DFT code, 3 runs (96 to 320 atoms): 110 to 615 s each on 16 vCPUs (Intel Xeon)."]}